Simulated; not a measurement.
{"formula": "KCaReH9", "space_group": "Pnma", "property": "orbital make-up of the electronic states", "method": {"name": "r²SCAN, with Löwdin's projections of the states", "program": "our DFT code", "known_error": "In our tests on 61 crystals, our DFT code and VASP agreed within 0.05 eV on a centre and 1 point on a share nine times in ten, but another choice of orbitals often changes a share by 10 to 60% of itself, and typically moves a centre by 0.1 eV, or by 0.3 for an early metal's d and 0.7 for a metal's p."}, "notes": ["Our DFT code projects the states on free atoms' orbitals, made orthogonal by Löwdin's method, and our own script averages over energy, so counts and shares are approximate.", "A shell's centre is the mean energy of the middle 80% of its filled states, over all its element's atoms, and its marks are the means around their 10% and 90% points. Its count includes its share of the bonds, so a formally empty shell has one too.", "Energies are from the Fermi level, and states are counted down to −12 eV, or −17 for K 3p. A shell may have gaps between its marks, so its centre is a mean and needn't be a level. Weight in a distant band can pull a mark far out, and the centre too.", "Densities of states are of both spins, and are converged to about 5%, except beside narrow peaks and in dips. Those at the Fermi level are averaged over about 0.1 eV, so beside a steep edge they take in its tail.", "The empty d shell of K isn't projected on, though those of Ca, Sr and Ba are. So the other atoms' figures take in part of that weight, and can read up to about a fifth higher than they would beside one of those three.", "The rest of the states lies in shells that aren't named, such as most elements' outer s, or in no orbital, as between the atoms. Most metals' empty p shells aren't projected on, so their neighbours' counts and shares take in part of that weight.", "The empty d shell of Ca is projected on for the shares, and not for the counts.", "The d shell of Ca is wide enough to take in part of the neighbours' states, so its weight at the Fermi level can be too high.", "These states are calculated without spin–orbit coupling, which would split Re 5d."], "values": {"filled_shells": {"K 3p": {"electrons_per_atom": 6.0, "centre_eV": -15.84, "lower_mark_eV": -15.9, "upper_mark_eV": -15.8}, "Re 5d": {"electrons_per_atom": 6.1, "centre_eV": -6.08, "lower_mark_eV": -7.0, "upper_mark_eV": -3.7}, "H 1s": {"electrons_per_atom": 1.2, "centre_eV": -6.29, "lower_mark_eV": -8.9, "upper_mark_eV": -5.0}}, "states_at_the_fermi_level_per_eV_per_atom": 0.12, "mean_states_per_eV_per_atom_in_ranges_from_the_fermi_level": {"−1.5 to 0 eV": 0.056, "−0.3 to 0 eV": 0.15, "0 to 0.3 eV": 0.18, "0 to 1.5 eV": 0.17}, "shares_at_the_fermi_level_percent": {"Re 5d": 37, "Ca 3d": 31, "H 1s": 22, "the rest": 9}, "states_at_the_fermi_level_per_eV_per_atom_of_its_element": {"Ca 3d": 0.46, "Re 5d": 0.55, "H 1s": 0.037}}, "structure": {"cell": {"a": 9.3, "b": 5.081, "c": 9.989}, "sites": [["K", "4c", 0.0285, 0.25, 0.1542], ["Ca", "4c", 0.1231, 0.25, 0.5705], ["Re", "4c", 0.2731, 0.25, 0.8653], ["H", "4c", 0.0949, 0.25, 0.8489], ["H", "4c", 0.3774, 0.25, 0.0245], ["H", "4c", 0.3659, 0.25, 0.7198], ["H", "8d", 0.0914, 0.5052, 0.3703], ["H", "8d", 0.1994, 0.0243, 0.9729], ["H", "8d", 0.2177, -0.0007, 0.7656]], "relaxed_in": "r²SCAN", "starting_structure": "a guess, made by putting other elements into another crystal's structure, and relaxing or resizing it with learned potentials"}, "ground_state": {"method": "r²SCAN", "program": "our DFT code", "energy_above_hull_meV_per_atom": 52, "magnetic_order": "none"}, "notes_on_the_results": {"notes": ["Within 1.5 eV of the Fermi level the density of states, per eV and atom and averaged over about 0.1 eV, is highest (0.29) at +0.70 eV. It stays above half of that from +0.58 to +1.03 eV. Unaveraged, it is under 0.002, as in a gap or a very light band, from about −4.88 to −0.58 eV.", "The remaining notes are on the crystal's structure and ground state.", "The ground state's Fermi level lies about 0.6 eV above a gap of about 4.3 eV, with 4 electrons between them for every 48 atoms."]}, "run_times": {"this_property": ["Our DFT code, r²SCAN single point with density of states, 2 runs (48 atoms, 112 k-points, 637-point k-mesh for the density of states): 47 to 64 s each on 16 vCPUs (AMD EPYC).", "Of these, the runs added for the analysis of the shells (methods run: r²SCAN) used 17 vCPU-minutes.", "Of these, the runs added for the analysis of the Fermi level (methods run: r²SCAN) used 13 vCPU-minutes.", "A calculation may also rest on runs that weren't added for it."]}}